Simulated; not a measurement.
{"series": "Paramagnetic pairs with N on a site of O in rock-salt MgO, at the charge +1", "what_changes": "its partner (a small v is a vacancy)", "about": "These values are gathered from the members' own records, and the series may have further members that aren't given here. A pair of members is compared in the methods that have both. The methods disagree on it if two put it in opposite orders, each by more than any stated margin, and it's otherwise too close to tell if one is within that margin. Signs are counted likewise. A percentage is null where the mean size is within the margin. Agreement between methods doesn't show that they're right.", "quantities": [{"quantity": "the principal hyperfine coupling of ²⁵Mg, for the shell and along the axis where it's largest in HSE06, in MHz", "methods_and_checks": ["These are calculated by DFT in VASP, in HSE06, a dielectric-dependent PBE0, r²SCAN and PBEsol, all at HSE06's static structure, with no spin–orbit coupling. Even in the hybrids, a small isotropic part can be off by tens of per cent or more for that reason, as each record's tests on radicals show. Each cell has one k-point. For the same spin density a coupling goes as 1/S. Against measured couplings, HSE06's median error in size was 7% for nuclei other than transition-metal guests' own, which passed our check, and 39% for those, which missed it: d³ and d⁵ ions were too small, and the d⁷ and d⁸ ions of Co, Ni and Cu too large."], "members": [{"member": "Al_Mg, S = 1/2", "HSE06": -2.91, "DD-PBE0": -3.32, "r²SCAN": -2.32, "PBEsol": -1.76}, {"member": "B_Mg, S = 1/2", "note": "never the lowest charge", "HSE06": 2.4, "DD-PBE0": 2.09, "r²SCAN": 2.66, "PBEsol": 2.37}, {"member": "F_O, S = 1/2", "HSE06": -8.04, "DD-PBE0": -8.74, "r²SCAN": -7.04, "PBEsol": -5.98}, {"member": "Ga_Mg, S = 1/2", "HSE06": -2.36, "DD-PBE0": -2.78, "r²SCAN": -1.8, "PBEsol": -1.24}, {"member": "H_i, S = 1/2", "HSE06": 3.29, "DD-PBE0": 3.1, "r²SCAN": 3.08, "PBEsol": 2.21}, {"member": "Li_Mg, S = 1/2", "note": "never the lowest charge", "HSE06": -4.53, "DD-PBE0": -4.64, "r²SCAN": -3.97, "PBEsol": -4.43}, {"member": "N_O, S = 1/2", "note": "never the lowest charge", "HSE06": -10.3, "DD-PBE0": -10.1, "r²SCAN": -10.4, "PBEsol": -11.2}, {"member": "Na_Mg, S = 1/2", "note": "never the lowest charge", "HSE06": 2.82, "DD-PBE0": 2.9, "r²SCAN": 2.87, "PBEsol": 2.69}, {"member": "Sc_Mg, S = 1/2", "HSE06": 3.12, "DD-PBE0": 3.19, "r²SCAN": 3.02, "PBEsol": 2.93}, {"member": "v_Mg, S = 1", "HSE06": 1.74, "DD-PBE0": 1.89, "r²SCAN": 1.5, "PBEsol": 0.85}], "agreement": {"margin": 1.0, "all methods": {"on_each_member's_sign": {"agree": 9, "disagree": 0, "too_close_to_tell": 1}, "on_each_pair's_order": {"agree": 37, "disagree": 0, "too_close_to_tell": 8}}, "DD-PBE0 against HSE06": {"on_each_member's_sign": {"agree": 10, "disagree": 0}, "on_each_pair's_order": {"agree": 37, "disagree": 0, "too_close_to_tell": 8}, "mean_difference": -0.164, "mean_absolute_difference_as_percent_of_the_mean_size": 6.4, "mean_absolute_difference_in_changes_between_members_as_percent_of_their_mean_size": 6.1}, "r²SCAN against HSE06": {"on_each_member's_sign": {"agree": 10, "disagree": 0}, "on_each_pair's_order": {"agree": 37, "disagree": 0, "too_close_to_tell": 8}, "mean_difference": 0.237, "mean_absolute_difference_as_percent_of_the_mean_size": 8.8, "mean_absolute_difference_in_changes_between_members_as_percent_of_their_mean_size": 8.7}, "PBEsol against HSE06": {"on_each_member's_sign": {"agree": 9, "disagree": 0, "too_close_to_tell": 1}, "on_each_pair's_order": {"agree": 37, "disagree": 0, "too_close_to_tell": 8}, "mean_difference": 0.121, "mean_absolute_difference_as_percent_of_the_mean_size": 18.4, "mean_absolute_difference_in_changes_between_members_as_percent_of_their_mean_size": 20.9}}}, {"quantity": "the principal hyperfine coupling of ¹⁷O, for the shell and along the axis where it's largest in HSE06, in MHz", "methods_and_checks": ["These are calculated by DFT in VASP, in HSE06, a dielectric-dependent PBE0, r²SCAN and PBEsol, all at HSE06's static structure, with no spin–orbit coupling. Even in the hybrids, a small isotropic part can be off by tens of per cent or more for that reason, as each record's tests on radicals show. Each cell has one k-point. For the same spin density a coupling goes as 1/S. Against measured couplings, HSE06's median error in size was 7% for nuclei other than transition-metal guests' own, which passed our check, and 39% for those, which missed it: d³ and d⁵ ions were too small, and the d⁷ and d⁸ ions of Co, Ni and Cu too large."], "members": [{"member": "Al_Mg, S = 1/2", "HSE06": -26.3, "DD-PBE0": -25.9, "r²SCAN": -30.7, "PBEsol": -28.2}, {"member": "B_Mg, S = 1/2", "note": "never the lowest charge", "HSE06": -23.6, "DD-PBE0": -23.2, "r²SCAN": -27.6, "PBEsol": -23.4}, {"member": "F_O, S = 1/2", "HSE06": -18.6, "DD-PBE0": -18.4, "r²SCAN": -21.5, "PBEsol": -19.4}, {"member": "Ga_Mg, S = 1/2", "HSE06": -28.2, "DD-PBE0": -27.6, "r²SCAN": -33.0, "PBEsol": -30.4}, {"member": "H_i, S = 1/2", "HSE06": -30.2, "DD-PBE0": -29.1, "r²SCAN": -35.6, "PBEsol": -29.6}, {"member": "Li_Mg, S = 1/2", "note": "never the lowest charge", "HSE06": -68.4, "DD-PBE0": -69.6, "r²SCAN": -75.9, "PBEsol": -60.3}, {"member": "N_O, S = 1/2", "note": "never the lowest charge", "HSE06": 4.95, "DD-PBE0": 5.31, "r²SCAN": 3.93, "PBEsol": 4.38}, {"member": "Na_Mg, S = 1/2", "note": "never the lowest charge", "HSE06": -55.4, "DD-PBE0": -56.6, "r²SCAN": -60.9, "PBEsol": -47.6}, {"member": "Sc_Mg, S = 1/2", "HSE06": -29.0, "DD-PBE0": -28.5, "r²SCAN": -33.8, "PBEsol": -30.5}, {"member": "v_Mg, S = 1", "HSE06": -40.1, "DD-PBE0": -43.3, "PBEsol": -27.5}]}]}